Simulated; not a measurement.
{"formula": "La2Pt3AlSn4", "space_group": "P-4m2", "property": "orbital make-up of the electronic states", "method": {"name": "r²SCAN, with Löwdin's projections of the states", "program": "our DFT code", "known_error": "In our tests on 61 crystals, our DFT code and VASP agreed within 0.05 eV on a centre and 1 point on a share nine times in ten, but another choice of orbitals often changes a share by 10 to 60% of itself, and typically moves a centre by 0.1 eV, or by 0.3 for an early metal's d and 0.7 for a metal's p."}, "notes": ["Our DFT code projects the states on free atoms' orbitals, made orthogonal by Löwdin's method, and our own script averages over energy, so counts and shares are approximate.", "A shell's centre is the mean energy of the middle 80% of its filled states, over all its element's atoms, and its marks are the means around their 10% and 90% points. Its count includes its share of the bonds, so a formally empty shell has one too.", "Energies are from the Fermi level, and states are counted down to −12 eV, or −17 for La 5d, Al 3p, Sn 5s and Sn 5p. A shell may have gaps between its marks, so its centre is a mean and needn't be a level. Weight in a distant band can pull a mark far out, and the centre too.", "Densities of states are of both spins, and are converged to about 5%, except beside narrow peaks and in dips. Those at the Fermi level are averaged over about 0.1 eV, so beside a steep edge they take in its tail.", "The rest of the states lies in shells that aren't named, such as most elements' outer s, or in no orbital, as between the atoms. Most metals' empty p shells aren't projected on, so their neighbours' counts and shares take in part of that weight.", "The d shell of La is wide enough to take in part of the neighbours' states, so its weight in the filled states and at the Fermi level can be too high.", "The f shell of La is empty in the free atom, so its count is mixed in from other states, and its weight in the filled states and at the Fermi level depends much on the projection.", "These states are calculated without spin–orbit coupling, which would split Pt 5d and Sn 5p."], "values": {"filled_shells": {"La 5d": {"electrons_per_atom": 2.1, "centre_eV": -2.48, "lower_mark_eV": -7.1, "upper_mark_eV": -0.4}, "La 4f": {"electrons_per_atom": 0.2, "centre_eV": -1.71, "lower_mark_eV": -4.8, "upper_mark_eV": -0.2}, "Pt 5d": {"electrons_per_atom": 9.0, "centre_eV": -3.64, "lower_mark_eV": -5.2, "upper_mark_eV": -1.9}, "Al 3p": {"electrons_per_atom": 2.1, "centre_eV": -4.05, "lower_mark_eV": -8.7, "upper_mark_eV": -1.1}, "Sn 5s": {"electrons_per_atom": 1.3, "centre_eV": -8.11, "lower_mark_eV": -10.2, "upper_mark_eV": -2.8}, "Sn 5p": {"electrons_per_atom": 2.7, "centre_eV": -3.52, "lower_mark_eV": -6.8, "upper_mark_eV": -0.8}}, "states_at_the_fermi_level_per_eV_per_atom": 0.35, "mean_states_per_eV_per_atom_in_ranges_from_the_fermi_level": {"−1.5 to 0 eV": 0.49, "−0.3 to 0 eV": 0.36, "0 to 0.3 eV": 0.34, "0 to 1.5 eV": 0.39}, "shares_at_the_fermi_level_percent": {"La 5d": 30, "Sn 5p": 30, "Pt 5d": 15, "La 4f": 6, "Sn 5s": 5, "Al 3p": 4, "the rest": 10}, "states_at_the_fermi_level_per_eV_per_atom_of_its_element": {"La 5d": 0.52, "La 4f": 0.1, "Pt 5d": 0.18, "Al 3p": 0.15, "Sn 5s": 0.042, "Sn 5p": 0.26}}, "structure": {"cell": {"a": 4.489, "c": 11.334}, "sites": [["La", "2g", 0, 0.5, 0.2499], ["Pt", "1a", 0, 0, 0], ["Pt", "2g", 0, 0.5, 0.631], ["Al", "1b", 0.5, 0.5, 0], ["Sn", "1c", 0.5, 0.5, 0.5], ["Sn", "1d", 0, 0, 0.5], ["Sn", "2g", 0, 0.5, 0.8619]], "relaxed_in": "r²SCAN", "starting_structure": "a guess, made by putting other elements into a known structure and scaling its cell"}, "ground_state": {"method": "r²SCAN", "program": "our DFT code", "energy_above_hull_meV_per_atom": 103, "magnetic_order": "none"}, "notes_on_the_results": {"notes": ["Within 1.5 eV of the Fermi level the density of states, per eV and atom and averaged over about 0.1 eV, is highest (1.04) at the upper end of that range. Within 1.5 eV of the Fermi level it is lowest (0.23) at +0.95 eV."]}, "run_times": {"this_property": ["Our DFT code, r²SCAN single point with density of states (10 atoms, 192 k-points, 1,350-point k-mesh for the density of states): 57 s on 16 vCPUs (Intel Xeon)."]}}